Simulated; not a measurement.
{"reaction": "Si(CH3)3(OCH3) + Si(O)(OSiH3)3 → Si(CH3)3(OCH2) + Si(OH)(OSiH3)3", "site": "Si(O)(OSiH3)3 stands for a non-bridging oxygen, which is an Si–O radical. The surface is silica.", "what": "Abstraction. It breaks C–H, and makes O–H.", "about": "In area-selective deposition, unwanted growth often starts at a few sites or flaws of the surface that should stay bare. This is one first reaction at such a site, of a precursor, a fragment of one, an inhibitor, a co-reactant or a by-product. The second reactant is a small molecule that stands for one site of a surface, and its other groups only cap the bonds that would go on into the solid. It's free in the gas, so it lacks the solid's stiffness, crowding and neighbouring sites, and a cap that bends round and binds can set a value or a trend. Each molecule is taken as a monomer, though some dimerise, as many of Al's do. The entropies and rates are those of two free molecules, so they don't give a chance of sticking to a surface. The reaction was listed by rule, so the same pair may react faster in another way, and its molecules may never have been made. A complex may be held by a cap, and needn't be the lowest. Formulas show which atoms were joined at the start, and no multiple bonds.", "method": {"program": "PySCF 2.15.1, in Gaussian basis sets with density fitting. Elements beyond Kr have scalar-relativistic core potentials, and lighter ones no relativity.", "search": "The learned potential OrbMol-v2 searched each molecule's shapes, conformers and spins. It sought the path from random guesses with the bonds half made, and by drawing the free molecules together, and followed each saddle down on both sides. Isomers of one complex are taken to interconvert freely.", "structures": "The lowest few forms of each molecule and the lowest path's saddles were relaxed in ωB97X-D3(BJ), in def2-TZVP with def2-SVP on C and H. So were that path's intermediates, and the reactants' complex and the deepest one where the potential binds them by over 34 kJ/mol, in one whole spin. That functional also gave the harmonic vibrations (by finite differences), the dipoles, the Mayer bond orders and the Hirshfeld charges, whose free atoms are spherical, spin-restricted Hartree–Fock ones.", "energies": "Single points on those structures in def2-TZVPD, with no counterpoise correction. ωB97M-V is the main method, and each molecule has the spin that is lowest in it. Open shells are unrestricted, and so is a singlet saddle, pair's complex or molecule with a partly filled d shell, where ωB97X-D3(BJ) finds that lower. Those states were tested for stability only in that functional, from which the others start. The d⁰ molecules of Cr, Ru and Os were tested too, unless a doubt says otherwise, but are taken as open shells only where all four functionals prefer that by 8 kJ/mol or more, since exact exchange favours it. Other singlet molecules are restricted and untested. r²SCAN has no exact exchange, and usually puts barriers too low. Spin–orbit coupling is left out, but for the levels of free O, OH and halogen atoms, which are from separate first-order PBE0 runs in our DFT code.", "CCSD(T)": "On restricted Hartree–Fock orbitals with a frozen core, in def2-TZVPP, plus MP2's change on going to def2-QZVPP. It isn't extrapolated to a complete basis. Transition metals' outer s and p shells, and the d shells of Ga to Br and In to I, are correlated in these valence bases with no counterpoise correction, which overbinds their saddles and complexes (by up to 26 kJ/mol, or 39%, in a few tests in MP2).", "thermal_terms": "Ideal gases at 1 bar, of rigid rotors with unscaled harmonic vibrations, each in one conformer. The entropy of modes under about 100 cm⁻¹ is damped by Grimme's formula. All the methods share these terms.", "rates": "Transition-state theory from the free reactants over each saddle, with Eckart's tunnelling. That is in series with their meeting, as hard spheres 5 Å across, and with the products' parting, by detailed balance with such a meeting (or for a single product, with its falling apart at kT/h). They're forward rates, in the limit of high pressure, with any complex in a steady state. An error of 10 kJ/mol changes one eightfold at 300 °C. The shared entropies' error can be tenfold too, and isn't in the spread."}, "known_errors": ["Against measurements on small molecules, ωB97M-V missed three of our five marks. Its reaction enthalpies are off by 7 kJ/mol on average (8%) in 27 cases with no transition metal, which passed, and by 20 (24%) in 14 with one, which missed. Its 16 rates of abstraction are off threefold on average, which passed. Its 12 other rates are off twentyfold, and their changes between like cases by 106%, which missed. The worst are its only two of transition metals: Ti(NMe2)4 with NH3 is ten million times too slow, for no known reason, and Fe(CO)4 with H2, which changes spin, 20,000 times too fast. Its 20 activation energies are off by 7 kJ/mol (42%), which missed. In that order CCSD(T), which lacks that Ti case, is off by 6%, 16%, elevenfold, eightfold and 21%. Four more cases have no calculated rate. Nearly all the rates are of silanes and germanes, and none is of Mo, W, Ru, Rh or Ir, nor of an exchange between centres, a silylation, an addition to an oxo or a transfer of O.", "In 47 random cases with a rate, most of them small, a separate search from other random starts gave one over ten times higher in 1 (2%), by 300,000 times, and over ten times lower in 2.", "DFT refines only the potential's lowest saddle for a stage, unless that fails. ", "No site's model was checked against a measurement on a surface. So a small difference between two sites may be chance."], "molecules": {"Si(CH3)3(OCH3)": {"spin": "singlet", "reacting_bonds": ["C–H 1.11 Å, order 0.97"], "charges_e": ["C -0.03"], "dipole_D": 1.14, "symmetry_number": 1}, "Si(O)(OSiH3)3": {"spin": "doublet", "dipole_D": 1.33, "symmetry_number": 1}, "Si(CH3)3(OCH2)": {"spin": "doublet", "dipole_D": 1.36, "symmetry_number": 1}, "Si(OH)(OSiH3)3": {"spin": "singlet", "reacting_bonds": ["O–H 0.96 Å, order 0.93"], "charges_e": ["O -0.31"], "dipole_D": 0.85, "symmetry_number": 1}}, "reaction_enthalpy_at_298_K_kJ_mol": {"ωB97M-V": -109.7, "PW6B95-D3(BJ)": -106.2, "PBE0-D3(BJ)": -109.7, "r²SCAN-D4": -110.8, "CCSD(T)": -114.8, "range": "8.6 kJ/mol, 8% of their mean size", "signs": "agree"}, "of_which_zero_point_kJ_mol": -6.4, "reaction_entropy_at_298_K_J_mol_K": 1.6, "ωB97M-V_reaction_free_energy_at_1_bar_kJ_mol": {"100 °C": -110.7, "200 °C": -111.8, "300 °C": -113.3, "400 °C": -114.9}, "paths": [{"whole_spin": "doublet", "tries": 88, "path": "The lowest found. A lower one may exist.", "stages": [{"no_barrier": "On the potential the free reactants can fall together into the products' complex with no barrier. ωB97X-D3(BJ) single points at 16 places on that approach, from +4 to -134 kJ/mol over those molecules in their lowest spins, show none over 4 kJ/mol, though one between two of them wouldn't show, and that functional and basis tend to bind more than ωB97M-V does."}], "lowest_complexes_found": [{"what": "the products' complex", "enthalpy_over_the_free_reactants_at_298_K_kJ_mol": {"ωB97M-V": -145.8, "PW6B95-D3(BJ)": -145.3, "PBE0-D3(BJ)": -146.8, "r²SCAN-D4": -147.0, "range": "1.7 kJ/mol, 1% of their mean size", "signs": "agree"}, "entropy_at_298_K_J_mol_K": -209.7, "parting": ["C–H 2.13 Å, order 0.13"], "forming": ["O–H 0.97 Å, order 0.89"], "charge_on_the_first_reactants_atoms_e": 0.27, "spin_on_them": 0.96}, {"what": "the reactants' complex", "enthalpy_over_the_free_reactants_at_298_K_kJ_mol": {"ωB97M-V": -42.6, "PW6B95-D3(BJ)": -45.4, "PBE0-D3(BJ)": -39.5, "r²SCAN-D4": -47.4, "range": "7.9 kJ/mol, 18% of their mean size", "signs": "agree"}, "entropy_at_298_K_J_mol_K": -217.0, "parting": ["C–H 1.10 Å, order 0.96"], "forming": ["O–H 2.99 Å, order 0.00"], "charge_on_the_first_reactants_atoms_e": 0.14, "spin_on_them": 0.1}]}], "rates": {"no_saddle": "The methods enter only by the reaction's free energy, so their agreement says nothing of the rate's error.", "°C": [100, 200, 300, 400], "log10_rate_constant_cm3_per_molecule_and_s": {"hard spheres": [-9.6, -9.5, -9.5, -9.4]}, "ωB97M-V_log10_chance_per_collision": [0.0, 0.0, 0.0, 0.0], "ωB97M-V_limited_at_300_°C_by": "the reactants' meeting, so this is only a ceiling, and the need to line up can make the real rate far lower"}, "run_times": ["search over shapes, conformers and spins, with the learned potential OrbMol-v2, 4 runs (17 to 18 atoms): 46 to 70 s each on 4 vCPUs (AMD EPYC, Intel Xeon).", "ωB97X-D3(BJ) relaxations and vibrations, and single points in four functionals, in PySCF, 2 runs (17 to 18 atoms): 464 to 1,052 s each on 8 vCPUs (AMD EPYC).", "ωB97X-D3(BJ) relaxations and vibrations, and single points in four functionals, in PySCF, 2 runs (17 to 18 atoms): 841 to 2,027 s each on 16 vCPUs (AMD EPYC, Intel Xeon).", "search for a reaction's path, with the learned potential OrbMol-v2 (35 atoms): 651 s on 16 vCPUs (Intel Xeon).", "ωB97X-D3(BJ) single points along a path, in PySCF (35 atoms): 3,716 s on 32 vCPUs (AMD EPYC).", "ωB97X-D3(BJ) relaxation of a complex, its vibrations, and single points in four functionals, in PySCF, 2 runs (35 atoms): 7,121 to 11,755 s each on 32 vCPUs (AMD EPYC, Intel Xeon).", "CCSD(T) in a triple-zeta basis, and MP2 in that and a quadruple-zeta one, in PySCF (18 atoms): 2,697 s on 16 vCPUs (AMD EPYC).", "CCSD(T) in a triple-zeta basis, and MP2 in that and a quadruple-zeta one, in PySCF, 3 runs (17 to 18 atoms): 2,773 to 15,304 s each on 32 vCPUs (AMD EPYC, Intel Xeon)."]}